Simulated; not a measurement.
{"title": "Electromigration through the bulk of Al8Mo3: activation energies and diffusion coefficients", "crystal": {"formula": "Al8Mo3", "structure": "space group C2/m", "space group": "C2/m (12)", "r²SCAN conventional cell's edges in Å, and its angles": [9.175, 3.632, 10.029, 90.0, 100.899, 90.0]}, "method": "Plane-wave PAW DFT in our DFT code, in a periodic cell of 99 sites, at the perfect crystal's lattice at 0 K, with no spin–orbit coupling or zero-point energy. The learned potential PET-MAD proposed the starting structures, and gives none of the values. Structures and vibrations are r²SCAN's, without spin, with 0.25 eV of Gaussian smearing and k-points about 0.25 Å⁻¹ apart. Energies are single points on an interpolated mesh that is three times as fine, extrapolated from 0.15 eV of smearing to none, each with a search for lower electronic and magnetic states at 0.38 Å⁻¹. PBEsol and RPBE take those structures, scaled to their own volumes of the crystal. The smooth cutoff's middle is 450 eV in r²SCAN and 360 eV in the others. Each energy is corrected to zero pressure, by r²SCAN's stress and bulk modulus. Saddles are from climbing-image elastic bands, and each carrier counts only the lowest routes that were found.", "lab_check": "This method missed its lab check. The main method differed from the measured values of 12 energies of vacancies' formation and migration by 12% on average; 5 elements' activation energies of self-diffusion by 3% on average; 5 elements' diffusion coefficients at high temperatures by a factor of 6.9 on average (all too low); 7 tracers' activation energies in compounds by 27% on average (5 too high); and 4 tracers' diffusion coefficients in compounds by a factor of 110 on average (all too low). Those are in Al, Co, Cu, Mo, MoSi2, Ni2Si, Ni3Al, NiAl, TiAl and W, and we found no firm value for Ru, Rh or Ir. Only the compounds' tracers were outside our limits. Compounds were taken as exactly stoichiometric, though a slight excess of one element can move their energies by more than these misses.", "our_tests": "In r²SCAN, in five or six crystals of high symmetry, cells of over twice the size moved 24 single defects' formation energies by 2% on average (0.13 eV at most), and 10 vacancies' barriers by 2% (0.08 eV). One of those cells' 9 searches for an interstitial missed its lowest form, by 0.2 eV. Denser k-points moved such energies by under 1% on average, and prefactors by up to threefold. A second search, on another potential, repeated 20 of 20 defects' barriers, and VASP's single points differed on 13 by under 1% on average (0.04 eV at most). A search can still miss a lower form or route. ", "about": "A current moves atoms by biasing their diffusion, and this gives that diffusion through the bulk, from the listed carriers alone. Their walks' count of parallel paths can be threefold off. A narrow line's surfaces and boundaries are usually faster. An activation energy is the slope of an Arrhenius plot at 300 °C, and includes the carrier's formation. An element's D is its drift speed under a unit force on its atoms, times kT. It counts only net transport. Cycles that swap like atoms add nothing to it, so a tracer can diffuse many times faster, with a lower activation energy. The faster element's drift first changes the composition, while a void needs whole formula units to leave, whose D is that with the composition kept. The divacancy has one vacancy of each element, and an antisite's vacancy is on the sites that the antisite has joined. Defects are dilute and in equilibrium, which a real film may be far from at 400 °C or less. All methods take their entropies from r²SCAN's classical harmonic vibrations, with any under 1.0 THz raised to that, and with an even thermal expansion to first order. Electrons' and spins' entropies are left out. A compound's formation energies are effective ones: the slope of the Arrhenius plot of a defect's number at 300 °C, at a fixed composition, which is about zero for the defect that holds an excess. An excess of either element is held in solution, though a real crystal may shed it as another phase. The temperatures stand for a working chip, an accelerated test and the hottest step in making its wiring, at zero pressure. The current's force isn't calculated here. Since a and c aren't at right angles, a route along either counts for both, by its component, and some other direction in their plane may have a higher barrier.", "carriers that rest as other defects, in r²SCAN": {"Mo interstitial": "Mo on Al's site and Al interstitial"}, "by composition": {"stoichiometric": {"along a": {"each carrier's activation energy at its limiting saddle, eV": {"Al vacancy": {"r²SCAN": 3.28, "PBEsol": 3.14, "RPBE": 2.93}, "Mo vacancy": {"r²SCAN": 6.42, "PBEsol": 5.87, "RPBE": 5.66}, "Al antisite with a vacancy": {"r²SCAN": 9.35, "PBEsol": 8.54, "RPBE": 8.32}, "Mo antisite with a vacancy": {"r²SCAN": 5.28, "PBEsol": 5.01, "RPBE": 4.66}, "divacancy": {"r²SCAN": 6.91, "PBEsol": 6.74, "RPBE": 6.26}, "Al interstitial": {"r²SCAN": 5.32, "PBEsol": 5.07, "RPBE": 4.86}, "Mo interstitial": {"r²SCAN": 6.62, "PBEsol": 6.16, "RPBE": 5.84}}, "Al": {"set mainly, in r²SCAN at 300 °C, by the": "Al vacancy", "activation energy, eV": {"r²SCAN": 3.28, "PBEsol": 3.14, "RPBE": 2.94, "spread": "0.35 eV, or 11% of their mean size"}, "r²SCAN prefactor, cm²/s": 0.2, "r²SCAN activation volume, in atoms' volumes": 0.85, "log10 of D, in cm²/s": {"100 °C": {"r²SCAN": -45.0, "PBEsol": -43.2, "RPBE": -40.5, "spread": 4.5}, "300 °C": {"r²SCAN": -29.5, "PBEsol": -28.4, "RPBE": -26.6, "spread": 2.9}, "400 °C": {"r²SCAN": -25.3, "PBEsol": -24.3, "RPBE": -22.8, "spread": 2.5}}}, "Mo": {"set mainly, in r²SCAN at 300 °C, by the": "Mo antisite with a vacancy", "activation energy, eV": {"r²SCAN": 5.25, "PBEsol": 4.98, "RPBE": 4.63, "spread": "0.62 eV, or 12% of their mean size"}, "r²SCAN prefactor, cm²/s": 3.0, "r²SCAN activation volume, in atoms' volumes": 1.51, "log10 of D, in cm²/s": {"100 °C": {"r²SCAN": -70.5, "PBEsol": -66.4, "RPBE": -62.0, "spread": 8.5}, "300 °C": {"r²SCAN": -45.7, "PBEsol": -42.9, "RPBE": -40.1, "spread": 5.6}, "400 °C": {"r²SCAN": -38.8, "PBEsol": -36.4, "RPBE": -34.0, "spread": 4.8}}}, "whole formula units": {"set mainly, in r²SCAN at 300 °C, by the": "Mo antisite with a vacancy", "activation energy, eV": {"r²SCAN": 5.25, "PBEsol": 4.98, "RPBE": 4.63, "spread": "0.62 eV, or 12% of their mean size"}, "r²SCAN prefactor, cm²/s": 10.0, "r²SCAN activation volume, in atoms' volumes": 1.51, "log10 of D, in cm²/s": {"100 °C": {"r²SCAN": -69.9, "PBEsol": -65.8, "RPBE": -61.4, "spread": 8.5}, "300 °C": {"r²SCAN": -45.1, "PBEsol": -42.4, "RPBE": -39.5, "spread": 5.6}, "400 °C": {"r²SCAN": -38.3, "PBEsol": -35.9, "RPBE": -33.5, "spread": 4.8}}}}, "along b": {"each carrier's activation energy at its limiting saddle, eV": {"Al vacancy": {"r²SCAN": 2.9, "PBEsol": 2.75, "RPBE": 2.59}, "Mo vacancy": {"r²SCAN": 5.68, "PBEsol": 5.29, "RPBE": 5.08}, "Al antisite with a vacancy": {"r²SCAN": 7.77, "PBEsol": 7.12, "RPBE": 6.9}, "Mo antisite with a vacancy": {"r²SCAN": 4.54, "PBEsol": 4.43, "RPBE": 4.06}, "divacancy": {"r²SCAN": 6.39, "PBEsol": 6.1, "RPBE": 5.74}, "Al interstitial": {"r²SCAN": 4.19, "PBEsol": 3.89, "RPBE": 3.72}, "Mo interstitial": {"r²SCAN": 6.5, "PBEsol": 6.11, "RPBE": 5.75}}, "Al": {"set mainly, in r²SCAN at 300 °C, by the": "Al vacancy", "activation energy, eV": {"r²SCAN": 2.91, "PBEsol": 2.76, "RPBE": 2.6, "spread": "0.31 eV, or 11% of their mean size"}, "r²SCAN prefactor, cm²/s": 0.04, "r²SCAN activation volume, in atoms' volumes": 0.77, "log10 of D, in cm²/s": {"100 °C": {"r²SCAN": -40.6, "PBEsol": -38.6, "RPBE": -36.5, "spread": 4.1}, "300 °C": {"r²SCAN": -26.9, "PBEsol": -25.6, "RPBE": -24.3, "spread": 2.6}, "400 °C": {"r²SCAN": -23.1, "PBEsol": -22.0, "RPBE": -20.9, "spread": 2.2}}}, "Mo": {"set mainly, in r²SCAN at 300 °C, by the": "Mo antisite with a vacancy", "activation energy, eV": {"r²SCAN": 4.59, "PBEsol": 4.4, "RPBE": 4.1, "spread": "0.49 eV, or 11% of their mean size"}, "r²SCAN prefactor, cm²/s": 0.08, "r²SCAN activation volume, in atoms' volumes": 1.33, "log10 of D, in cm²/s": {"100 °C": {"r²SCAN": -62.9, "PBEsol": -60.0, "RPBE": -56.0, "spread": 6.9}, "300 °C": {"r²SCAN": -41.5, "PBEsol": -39.2, "RPBE": -36.7, "spread": 4.8}, "400 °C": {"r²SCAN": -35.4, "PBEsol": -33.4, "RPBE": -31.3, "spread": 4.1}}}, "whole formula units": {"set mainly, in r²SCAN at 300 °C, by the": "Mo antisite with a vacancy", "activation energy, eV": {"r²SCAN": 4.59, "PBEsol": 4.4, "RPBE": 4.1, "spread": "0.49 eV, or 11% of their mean size"}, "r²SCAN prefactor, cm²/s": 0.3, "r²SCAN activation volume, in atoms' volumes": 1.33, "log10 of D, in cm²/s": {"100 °C": {"r²SCAN": -62.4, "PBEsol": -59.4, "RPBE": -55.5, "spread": 6.9}, "300 °C": {"r²SCAN": -40.9, "PBEsol": -38.6, "RPBE": -36.1, "spread": 4.8}, "400 °C": {"r²SCAN": -34.9, "PBEsol": -32.9, "RPBE": -30.8, "spread": 4.1}}}}, "along c": {"each carrier's activation energy at its limiting saddle, eV": {"Al vacancy": {"r²SCAN": 3.28, "PBEsol": 3.14, "RPBE": 2.93}, "Mo vacancy": {"r²SCAN": 6.42, "PBEsol": 5.87, "RPBE": 5.66}, "Al antisite with a vacancy": {"r²SCAN": 9.35, "PBEsol": 8.54, "RPBE": 8.32}, "Mo antisite with a vacancy": {"r²SCAN": 5.28, "PBEsol": 5.01, "RPBE": 4.66}, "divacancy": {"r²SCAN": 6.91, "PBEsol": 6.74, "RPBE": 6.26}, "Al interstitial": {"r²SCAN": 5.32, "PBEsol": 5.07, "RPBE": 4.86}, "Mo interstitial": {"r²SCAN": 6.62, "PBEsol": 6.16, "RPBE": 5.84}}, "Al": {"set mainly, in r²SCAN at 300 °C, by the": "Al vacancy", "activation energy, eV": {"r²SCAN": 3.28, "PBEsol": 3.14, "RPBE": 2.94, "spread": "0.35 eV, or 11% of their mean size"}, "r²SCAN prefactor, cm²/s": 0.008, "r²SCAN activation volume, in atoms' volumes": 0.85, "log10 of D, in cm²/s": {"100 °C": {"r²SCAN": -46.5, "PBEsol": -44.6, "RPBE": -41.9, "spread": 4.6}, "300 °C": {"r²SCAN": -31.0, "PBEsol": -29.8, "RPBE": -28.1, "spread": 2.9}, "400 °C": {"r²SCAN": -26.7, "PBEsol": -25.7, "RPBE": -24.2, "spread": 2.5}}}, "Mo": {"set mainly, in r²SCAN at 300 °C, by the": "Mo antisite with a vacancy", "activation energy, eV": {"r²SCAN": 5.25, "PBEsol": 4.98, "RPBE": 4.63, "spread": "0.62 eV, or 12% of their mean size"}, "r²SCAN prefactor, cm²/s": 0.1, "r²SCAN activation volume, in atoms' volumes": 1.51, "log10 of D, in cm²/s": {"100 °C": {"r²SCAN": -71.9, "PBEsol": -67.8, "RPBE": -63.4, "spread": 8.5}, "300 °C": {"r²SCAN": -47.1, "PBEsol": -44.4, "RPBE": -41.5, "spread": 5.6}, "400 °C": {"r²SCAN": -40.3, "PBEsol": -37.9, "RPBE": -35.5, "spread": 4.8}}}, "whole formula units": {"set mainly, in r²SCAN at 300 °C, by the": "Mo antisite with a vacancy", "activation energy, eV": {"r²SCAN": 5.25, "PBEsol": 4.98, "RPBE": 4.63, "spread": "0.62 eV, or 12% of their mean size"}, "r²SCAN prefactor, cm²/s": 0.4, "r²SCAN activation volume, in atoms' volumes": 1.51, "log10 of D, in cm²/s": {"100 °C": {"r²SCAN": -71.3, "PBEsol": -67.3, "RPBE": -62.9, "spread": 8.4}, "300 °C": {"r²SCAN": -46.6, "PBEsol": -43.8, "RPBE": -41.0, "spread": 5.6}, "400 °C": {"r²SCAN": -39.7, "PBEsol": -37.3, "RPBE": -34.9, "spread": 4.8}}}}}, "0.2 at.% more Al": {"along a": {"each carrier's activation energy at its limiting saddle, eV": {"Al vacancy": {"r²SCAN": 3.86, "PBEsol": 3.64, "RPBE": 3.44}, "Mo vacancy": {"r²SCAN": 4.86, "PBEsol": 4.54, "RPBE": 4.3}, "Al antisite with a vacancy": {"r²SCAN": 5.66, "PBEsol": 5.37, "RPBE": 5.09}, "Mo antisite with a vacancy": {"r²SCAN": 8.01, "PBEsol": 7.35, "RPBE": 7.03}, "divacancy": {"r²SCAN": 5.94, "PBEsol": 5.91, "RPBE": 5.42}, "Al interstitial": {"r²SCAN": 4.74, "PBEsol": 4.57, "RPBE": 4.35}, "Mo interstitial": {"r²SCAN": 8.18, "PBEsol": 7.49, "RPBE": 7.2}}, "Al": {"set mainly, in r²SCAN at 300 °C, by the": "Al vacancy", "activation energy, eV": {"r²SCAN": 3.87, "PBEsol": 3.64, "RPBE": 3.45, "spread": "0.42 eV, or 12% of their mean size"}, "r²SCAN prefactor, cm²/s": 3.0, "r²SCAN activation volume, in atoms' volumes": 0.8, "log10 of D, in cm²/s": {"100 °C": {"r²SCAN": -51.8, "PBEsol": -48.9, "RPBE": -46.2, "spread": 5.6}, "300 °C": {"r²SCAN": -33.5, "PBEsol": -31.7, "RPBE": -29.9, "spread": 3.6}, "400 °C": {"r²SCAN": -28.5, "PBEsol": -26.9, "RPBE": -25.4, "spread": 3.1}}}, "Mo": {"set mainly, in r²SCAN at 300 °C, by the": "Mo vacancy", "activation energy, eV": {"r²SCAN": 4.83, "PBEsol": 4.53, "RPBE": 4.28, "spread": "0.55 eV, or 12% of their mean size"}, "r²SCAN prefactor, cm²/s": 0.004, "r²SCAN activation volume, in atoms' volumes": 0.96, "log10 of D, in cm²/s": {"100 °C": {"r²SCAN": -67.6, "PBEsol": -63.7, "RPBE": -60.3, "spread": 7.3}, "300 °C": {"r²SCAN": -44.8, "PBEsol": -42.4, "RPBE": -40.1, "spread": 4.7}, "400 °C": {"r²SCAN": -38.5, "PBEsol": -36.5, "RPBE": -34.5, "spread": 4.0}}}, "whole formula units": {"set mainly, in r²SCAN at 300 °C, by the": "Mo vacancy", "activation energy, eV": {"r²SCAN": 4.83, "PBEsol": 4.53, "RPBE": 4.28, "spread": "0.55 eV, or 12% of their mean size"}, "r²SCAN prefactor, cm²/s": 0.02, "r²SCAN activation volume, in atoms' volumes": 0.96, "log10 of D, in cm²/s": {"100 °C": {"r²SCAN": -67.0, "PBEsol": -63.2, "RPBE": -59.7, "spread": 7.3}, "300 °C": {"r²SCAN": -44.2, "PBEsol": -41.8, "RPBE": -39.5, "spread": 4.7}, "400 °C": {"r²SCAN": -37.9, "PBEsol": -35.9, "RPBE": -34.0, "spread": 3.9}}}}, "along b": {"each carrier's activation energy at its limiting saddle, eV": {"Al vacancy": {"r²SCAN": 3.48, "PBEsol": 3.25, "RPBE": 3.1}, "Mo vacancy": {"r²SCAN": 4.12, "PBEsol": 3.96, "RPBE": 3.72}, "Al antisite with a vacancy": {"r²SCAN": 4.07, "PBEsol": 3.95, "RPBE": 3.68}, "Mo antisite with a vacancy": {"r²SCAN": 7.27, "PBEsol": 6.76, "RPBE": 6.44}, "divacancy": {"r²SCAN": 5.42, "PBEsol": 5.27, "RPBE": 4.89}, "Al interstitial": {"r²SCAN": 3.61, "PBEsol": 3.39, "RPBE": 3.21}, "Mo interstitial": {"r²SCAN": 8.05, "PBEsol": 7.45, "RPBE": 7.11}}, "Al": {"set mainly, in r²SCAN at 300 °C, by the": "Al vacancy", "activation energy, eV": {"r²SCAN": 3.5, "PBEsol": 3.26, "RPBE": 3.11, "spread": "0.38 eV, or 12% of their mean size"}, "r²SCAN prefactor, cm²/s": 0.7, "r²SCAN activation volume, in atoms' volumes": 0.72, "log10 of D, in cm²/s": {"100 °C": {"r²SCAN": -47.4, "PBEsol": -44.3, "RPBE": -42.2, "spread": 5.2}, "300 °C": {"r²SCAN": -30.9, "PBEsol": -28.9, "RPBE": -27.5, "spread": 3.4}, "400 °C": {"r²SCAN": -26.3, "PBEsol": -24.7, "RPBE": -23.5, "spread": 2.8}}}, "Mo": {"set mainly, in r²SCAN at 300 °C, by the": "Mo vacancy", "activation energy, eV": {"r²SCAN": 4.12, "PBEsol": 3.96, "RPBE": 3.72, "spread": "0.40 eV, or 10% of their mean size"}, "r²SCAN prefactor, cm²/s": 0.006, "r²SCAN activation volume, in atoms' volumes": 0.76, "log10 of D, in cm²/s": {"100 °C": {"r²SCAN": -57.9, "PBEsol": -55.7, "RPBE": -52.5, "spread": 5.4}, "300 °C": {"r²SCAN": -38.5, "PBEsol": -37.0, "RPBE": -35.0, "spread": 3.5}, "400 °C": {"r²SCAN": -33.1, "PBEsol": -31.9, "RPBE": -30.1, "spread": 3.0}}}, "whole formula units": {"set mainly, in r²SCAN at 300 °C, by the": "Mo vacancy", "activation energy, eV": {"r²SCAN": 4.12, "PBEsol": 3.96, "RPBE": 3.72, "spread": "0.40 eV, or 10% of their mean size"}, "r²SCAN prefactor, cm²/s": 0.02, "r²SCAN activation volume, in atoms' volumes": 0.76, "log10 of D, in cm²/s": {"100 °C": {"r²SCAN": -57.3, "PBEsol": -55.1, "RPBE": -51.9, "spread": 5.4}, "300 °C": {"r²SCAN": -37.9, "PBEsol": -36.5, "RPBE": -34.4, "spread": 3.5}, "400 °C": {"r²SCAN": -32.5, "PBEsol": -31.3, "RPBE": -29.5, "spread": 3.0}}}}, "along c": {"each carrier's activation energy at its limiting saddle, eV": {"Al vacancy": {"r²SCAN": 3.86, "PBEsol": 3.64, "RPBE": 3.44}, "Mo vacancy": {"r²SCAN": 4.86, "PBEsol": 4.54, "RPBE": 4.3}, "Al antisite with a vacancy": {"r²SCAN": 5.66, "PBEsol": 5.37, "RPBE": 5.09}, "Mo antisite with a vacancy": {"r²SCAN": 8.01, "PBEsol": 7.35, "RPBE": 7.03}, "divacancy": {"r²SCAN": 5.94, "PBEsol": 5.91, "RPBE": 5.42}, "Al interstitial": {"r²SCAN": 4.74, "PBEsol": 4.57, "RPBE": 4.35}, "Mo interstitial": {"r²SCAN": 8.18, "PBEsol": 7.49, "RPBE": 7.2}}, "Al": {"set mainly, in r²SCAN at 300 °C, by the": "Al vacancy", "activation energy, eV": {"r²SCAN": 3.87, "PBEsol": 3.64, "RPBE": 3.45, "spread": "0.42 eV, or 12% of their mean size"}, "r²SCAN prefactor, cm²/s": 0.1, "r²SCAN activation volume, in atoms' volumes": 0.8, "log10 of D, in cm²/s": {"100 °C": {"r²SCAN": -53.2, "PBEsol": -50.3, "RPBE": -47.6, "spread": 5.6}, "300 °C": {"r²SCAN": -35.0, "PBEsol": -33.1, "RPBE": -31.4, "spread": 3.6}, "400 °C": {"r²SCAN": -29.9, "PBEsol": -28.4, "RPBE": -26.9, "spread": 3.0}}}, "Mo": {"set mainly, in r²SCAN at 300 °C, by the": "Mo vacancy", "activation energy, eV": {"r²SCAN": 4.83, "PBEsol": 4.53, "RPBE": 4.28, "spread": "0.55 eV, or 12% of their mean size"}, "r²SCAN prefactor, cm²/s": 0.1, "r²SCAN activation volume, in atoms' volumes": 0.96, "log10 of D, in cm²/s": {"100 °C": {"r²SCAN": -66.1, "PBEsol": -62.3, "RPBE": -58.8, "spread": 7.3}, "300 °C": {"r²SCAN": -43.3, "PBEsol": -40.9, "RPBE": -38.7, "spread": 4.6}, "400 °C": {"r²SCAN": -37.0, "PBEsol": -35.0, "RPBE": -33.1, "spread": 3.9}}}, "whole formula units": {"set mainly, in r²SCAN at 300 °C, by the": "Mo vacancy", "activation energy, eV": {"r²SCAN": 4.83, "PBEsol": 4.53, "RPBE": 4.28, "spread": "0.55 eV, or 12% of their mean size"}, "r²SCAN prefactor, cm²/s": 0.5, "r²SCAN activation volume, in atoms' volumes": 0.96, "log10 of D, in cm²/s": {"100 °C": {"r²SCAN": -65.6, "PBEsol": -61.7, "RPBE": -58.3, "spread": 7.3}, "300 °C": {"r²SCAN": -42.8, "PBEsol": -40.4, "RPBE": -38.1, "spread": 4.7}, "400 °C": {"r²SCAN": -36.5, "PBEsol": -34.4, "RPBE": -32.5, "spread": 4.0}}}}}, "0.2 at.% more Mo": {"along a": {"each carrier's activation energy at its limiting saddle, eV": {"Al vacancy": {"r²SCAN": 2.76, "PBEsol": 2.67, "RPBE": 2.5}, "Mo vacancy": {"r²SCAN": 7.79, "PBEsol": 7.11, "RPBE": 6.82}, "Al antisite with a vacancy": {"r²SCAN": 12.61, "PBEsol": 11.49, "RPBE": 11.07}, "Mo antisite with a vacancy": {"r²SCAN": 2.88, "PBEsol": 2.84, "RPBE": 2.63}, "divacancy": {"r²SCAN": 7.77, "PBEsol": 7.52, "RPBE": 6.99}, "Al interstitial": {"r²SCAN": 5.83, "PBEsol": 5.54, "RPBE": 5.29}, "Mo interstitial": {"r²SCAN": 5.25, "PBEsol": 4.92, "RPBE": 4.68}}, "Al": {"set mainly, in r²SCAN at 300 °C, by the": "Al vacancy", "activation energy, eV": {"r²SCAN": 2.77, "PBEsol": 2.68, "RPBE": 2.5, "spread": "0.27 eV, or 10% of their mean size"}, "r²SCAN prefactor, cm²/s": 0.03, "r²SCAN activation volume, in atoms' volumes": 0.7, "log10 of D, in cm²/s": {"100 °C": {"r²SCAN": -39.0, "PBEsol": -37.9, "RPBE": -35.5, "spread": 3.5}, "300 °C": {"r²SCAN": -25.9, "PBEsol": -25.2, "RPBE": -23.7, "spread": 2.2}, "400 °C": {"r²SCAN": -22.3, "PBEsol": -21.8, "RPBE": -20.4, "spread": 1.9}}}, "Mo": {"set mainly, in r²SCAN at 300 °C, by the": "Mo antisite with a vacancy", "activation energy, eV": {"r²SCAN": 2.85, "PBEsol": 2.81, "RPBE": 2.61, "spread": "0.24 eV, or 9% of their mean size"}, "r²SCAN prefactor, cm²/s": 0.0002, "r²SCAN activation volume, in atoms' volumes": 0.83, "log10 of D, in cm²/s": {"100 °C": {"r²SCAN": -42.2, "PBEsol": -41.6, "RPBE": -38.7, "spread": 3.5}, "300 °C": {"r²SCAN": -28.7, "PBEsol": -28.2, "RPBE": -26.4, "spread": 2.3}, "400 °C": {"r²SCAN": -25.0, "PBEsol": -24.6, "RPBE": -23.0, "spread": 2.0}}}, "whole formula units": {"set mainly, in r²SCAN at 300 °C, by the": "Mo antisite with a vacancy", "activation energy, eV": {"r²SCAN": 2.85, "PBEsol": 2.81, "RPBE": 2.6, "spread": "0.24 eV, or 9% of their mean size"}, "r²SCAN prefactor, cm²/s": 0.0008, "r²SCAN activation volume, in atoms' volumes": 0.82, "log10 of D, in cm²/s": {"100 °C": {"r²SCAN": -41.6, "PBEsol": -41.0, "RPBE": -38.2, "spread": 3.4}, "300 °C": {"r²SCAN": -28.1, "PBEsol": -27.7, "RPBE": -25.8, "spread": 2.3}, "400 °C": {"r²SCAN": -24.4, "PBEsol": -24.0, "RPBE": -22.4, "spread": 2.0}}}}, "along b": {"each carrier's activation energy at its limiting saddle, eV": {"Al vacancy": {"r²SCAN": 2.39, "PBEsol": 2.28, "RPBE": 2.15}, "Mo vacancy": {"r²SCAN": 7.05, "PBEsol": 6.53, "RPBE": 6.24}, "Al antisite with a vacancy": {"r²SCAN": 11.03, "PBEsol": 10.07, "RPBE": 9.65}, "Mo antisite with a vacancy": {"r²SCAN": 2.14, "PBEsol": 2.26, "RPBE": 2.03}, "divacancy": {"r²SCAN": 7.25, "PBEsol": 6.88, "RPBE": 6.46}, "Al interstitial": {"r²SCAN": 4.7, "PBEsol": 4.36, "RPBE": 4.16}, "Mo interstitial": {"r²SCAN": 5.12, "PBEsol": 4.87, "RPBE": 4.59}}, "Al": {"set mainly, in r²SCAN at 300 °C, by the": "Al vacancy", "activation energy, eV": {"r²SCAN": 2.38, "PBEsol": 2.3, "RPBE": 2.16, "spread": "0.21 eV, or 9% of their mean size"}, "r²SCAN prefactor, cm²/s": 0.004, "r²SCAN activation volume, in atoms' volumes": 0.63, "log10 of D, in cm²/s": {"100 °C": {"r²SCAN": -34.2, "PBEsol": -33.3, "RPBE": -31.5, "spread": 2.7}, "300 °C": {"r²SCAN": -23.3, "PBEsol": -22.5, "RPBE": -21.3, "spread": 2.0}, "400 °C": {"r²SCAN": -20.2, "PBEsol": -19.5, "RPBE": -18.5, "spread": 1.7}}}, "Mo": {"set mainly, in r²SCAN at 300 °C, by the": "Mo antisite with a vacancy", "activation energy, eV": {"r²SCAN": 2.18, "PBEsol": 2.23, "RPBE": 2.07, "spread": "0.16 eV, or 7% of their mean size"}, "r²SCAN prefactor, cm²/s": 6e-06, "r²SCAN activation volume, in atoms' volumes": 0.65, "log10 of D, in cm²/s": {"100 °C": {"r²SCAN": -34.7, "PBEsol": -35.1, "RPBE": -32.8, "spread": 2.3}, "300 °C": {"r²SCAN": -24.5, "PBEsol": -24.5, "RPBE": -22.9, "spread": 1.6}, "400 °C": {"r²SCAN": -21.6, "PBEsol": -21.6, "RPBE": -20.2, "spread": 1.4}}}, "whole formula units": {"set mainly, in r²SCAN at 300 °C, by the": "Mo antisite with a vacancy", "shares in that control, as d ln D / d ln(the carrier's rate)": {"Al vacancy": 0.36, "Mo antisite with a vacancy": 0.64}, "activation energy, eV": {"r²SCAN": 2.26, "PBEsol": 2.24, "RPBE": 2.09, "spread": "0.17 eV, or 8% of their mean size"}, "r²SCAN prefactor, cm²/s": 6e-05, "r²SCAN activation volume, in atoms' volumes": 0.64, "log10 of D, in cm²/s": {"100 °C": {"r²SCAN": -35.0, "PBEsol": -34.6, "RPBE": -32.4, "spread": 2.6}, "300 °C": {"r²SCAN": -24.1, "PBEsol": -23.9, "RPBE": -22.4, "spread": 1.7}, "400 °C": {"r²SCAN": -21.2, "PBEsol": -21.0, "RPBE": -19.7, "spread": 1.5}}}}, "along c": {"each carrier's activation energy at its limiting saddle, eV": {"Al vacancy": {"r²SCAN": 2.76, "PBEsol": 2.67, "RPBE": 2.5}, "Mo vacancy": {"r²SCAN": 7.79, "PBEsol": 7.11, "RPBE": 6.82}, "Al antisite with a vacancy": {"r²SCAN": 12.61, "PBEsol": 11.49, "RPBE": 11.07}, "Mo antisite with a vacancy": {"r²SCAN": 2.88, "PBEsol": 2.84, "RPBE": 2.63}, "divacancy": {"r²SCAN": 7.77, "PBEsol": 7.52, "RPBE": 6.99}, "Al interstitial": {"r²SCAN": 5.83, "PBEsol": 5.54, "RPBE": 5.29}, "Mo interstitial": {"r²SCAN": 5.25, "PBEsol": 4.92, "RPBE": 4.68}}, "Al": {"set mainly, in r²SCAN at 300 °C, by the": "Al vacancy", "activation energy, eV": {"r²SCAN": 2.77, "PBEsol": 2.68, "RPBE": 2.5, "spread": "0.27 eV, or 10% of their mean size"}, "r²SCAN prefactor, cm²/s": 0.001, "r²SCAN activation volume, in atoms' volumes": 0.7, "log10 of D, in cm²/s": {"100 °C": {"r²SCAN": -40.4, "PBEsol": -39.3, "RPBE": -36.9, "spread": 3.5}, "300 °C": {"r²SCAN": -27.4, "PBEsol": -26.7, "RPBE": -25.1, "spread": 2.3}, "400 °C": {"r²SCAN": -23.7, "PBEsol": -23.2, "RPBE": -21.9, "spread": 1.8}}}, "Mo": {"set mainly, in r²SCAN at 300 °C, by the": "Mo antisite with a vacancy", "activation energy, eV": {"r²SCAN": 2.85, "PBEsol": 2.81, "RPBE": 2.61, "spread": "0.24 eV, or 9% of their mean size"}, "r²SCAN prefactor, cm²/s": 8e-06, "r²SCAN activation volume, in atoms' volumes": 0.83, "log10 of D, in cm²/s": {"100 °C": {"r²SCAN": -43.6, "PBEsol": -43.0, "RPBE": -40.2, "spread": 3.4}, "300 °C": {"r²SCAN": -30.1, "PBEsol": -29.7, "RPBE": -27.8, "spread": 2.3}, "400 °C": {"r²SCAN": -26.4, "PBEsol": -26.0, "RPBE": -24.4, "spread": 2.0}}}, "whole formula units": {"set mainly, in r²SCAN at 300 °C, by the": "Mo antisite with a vacancy", "activation energy, eV": {"r²SCAN": 2.85, "PBEsol": 2.81, "RPBE": 2.6, "spread": "0.24 eV, or 9% of their mean size"}, "r²SCAN prefactor, cm²/s": 3e-05, "r²SCAN activation volume, in atoms' volumes": 0.82, "log10 of D, in cm²/s": {"100 °C": {"r²SCAN": -43.1, "PBEsol": -42.5, "RPBE": -39.6, "spread": 3.5}, "300 °C": {"r²SCAN": -29.6, "PBEsol": -29.1, "RPBE": -27.3, "spread": 2.3}, "400 °C": {"r²SCAN": -25.9, "PBEsol": -25.5, "RPBE": -23.9, "spread": 2.0}}}}}}, "for reference, copper, calculated alike": {"set mainly, in r²SCAN at 300 °C, by the": "Cu vacancy", "activation energy, eV": {"r²SCAN": 1.96, "PBEsol": 2.07, "RPBE": 1.68, "spread": "0.39 eV, or 20% of their mean size"}, "r²SCAN prefactor, cm²/s": 0.05, "r²SCAN activation volume, in atoms' volumes": 0.83, "log10 of D, in cm²/s": {"100 °C": {"r²SCAN": -27.8, "PBEsol": -29.3, "RPBE": -24.1, "spread": 5.2}, "300 °C": {"r²SCAN": -18.6, "PBEsol": -19.5, "RPBE": -16.1, "spread": 3.4}, "400 °C": {"r²SCAN": -16.0, "PBEsol": -16.8, "RPBE": -13.9, "spread": 2.9}}}, "doubts": ["Some of these results are doubtful; see the notes after them."], "notes_on_the_results": {"doubts": ["For the Mo vacancy: The search found other magnetic states, lower by up to 0.21 eV in r²SCAN. Their energies are used, but their structures weren't relaxed again. r²SCAN tends to overstate metals' magnetism.", "For the Al antisite with a vacancy: The potential's search left paths untried or unsettled that might be lower. The search found other magnetic states, lower by up to 0.11 eV in r²SCAN. Their energies are used, but their structures weren't relaxed again. r²SCAN tends to overstate metals' magnetism. One of its main hops, in some method, has a prefactor that is about a hundredfold or more from our hops' median. We haven't tested whether the harmonic approximation holds there, so what it carries may be far off.", "For the Mo antisite with a vacancy: The potential's search left paths untried or unsettled that might be lower.", "For the divacancy: The potential's search left paths untried or unsettled that might be lower. The search found other magnetic states, lower by up to 0.09 eV in r²SCAN. Their energies are used, but their structures weren't relaxed again. r²SCAN tends to overstate metals' magnetism.", "For the Mo interstitial: The potential's search left paths untried or unsettled that might be lower."]}}